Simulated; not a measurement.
{"formula": "K3Cm(PO4)2", "space_group": "P2_1/m", "property": "magnetic ground state among collinear orders", "method": {"name": "r²SCAN", "program": "dft", "known_error": "On compounds of Ce, Yb and the actinides in our tests, it told rightly whether a magnet has a net moment or is an antiferromagnet in 29 of 41, and gave moments to 30 of 43 that have no magnetic order."}, "notes": ["The moments are spins alone, and a site's is that within a sphere whose radius is about 0.4 of its atom's shortest bond.", "The values with spin–orbit coupling rest on a further run, with no atom moved and the spins started along c. All the others leave it out.", "Nearly all the compounds of Cm from which the hull is built are copies of like elements' compounds, so a missing competing phase is likelier than usual.", "The gap in r²SCAN is typically 20 to 30% too narrow, by our tests.", "With spin–orbit coupling a gap in r²SCAN is usually too narrow, so it needn't be nearer the real one than the gap without."], "caution": "Some of these results are doubtful; see the notes after them.", "structure": {"cell": {"a": 7.424, "b": 5.649, "c": 9.527, "beta": 90.83}, "sites": [["K", "2e", 0.0073, 0.25, 0.1903], ["K", "2e", 0.2999, 0.25, 0.9172], ["K", "2e", 0.8629, 0.25, 0.593], ["Cm", "2e", 0.5066, 0.25, 0.292], ["P", "2e", 0.3051, 0.25, 0.5742], ["P", "2e", 0.7348, 0.25, 0.9134], ["O", "2e", 0.216, 0.25, 0.4262], ["O", "2e", 0.5105, 0.25, 0.5525], ["O", "2e", 0.678, 0.25, 0.069], ["O", "2e", 0.9391, 0.25, 0.8996], ["O", "4f", 0.2484, 0.0268, 0.6562], ["O", "4f", 0.3447, 0.5272, 0.1598]], "relaxed_in": "r²SCAN", "starting_structure": "a guess, made by putting other elements into another crystal's structure, with its cell estimated from like compounds, by learned potentials and a fit to DFT's volumes"}, "values": {"magnetic_order": "antiferromagnetic", "kind_of_order_is_decided_in_this_method": false, "net_moment_μB_per_formula_unit": 0.0, "site_moments_μB": {"Cm": [6.42, -6.42]}, "with_spin_orbit": {"sizes_of_spin_moments_μB": {"Cm": 6.24}}, "without_it_on_the_same_k_points": {"sizes_of_spin_moments_μB": {"Cm": 6.42}}, "list_of_orders": [{"order": "spins opposed in half of the Cm–Cm pairs at 4.87 Å, half at 6.24 Å and none at 7.42 Å", "energy_meV_per_magnetic_atom": -0.5}, {"order": "spins opposed in half of the Cm–Cm pairs at 4.87 Å, half at 6.24 Å and all at 7.42 Å", "energy_meV_per_magnetic_atom": -0.5}, {"order": "the ground state's order (spins opposed in all of the Cm–Cm pairs at 4.87 Å, all at 6.24 Å and none at 7.42 Å)", "energy_meV_per_magnetic_atom": -0.5}, {"order": "spins opposed in all of the Cm–Cm pairs at 4.87 Å, all at 6.24 Å and all at 7.42 Å", "energy_meV_per_magnetic_atom": -0.5}, {"order": "parallel spins", "energy_meV_per_magnetic_atom": 0}]}, "ground_state": {"method": "r²SCAN", "program": "dft", "energy_above_hull_meV_per_atom": 0}, "notes_on_the_results": {"notes": ["By their coarse meshes of k-points, the list's energies can be several meV off.", "The lowest orders that were compared lie within 1 meV per magnetic atom of each other, so in this method the crystal would order only below about 10 K, if at all, unless other pairs of spins couple more strongly.", "The magnetic order is undecided, since the lowest states are too close to rank with confidence. One of them has a net moment of 7.0 μB per formula unit, and the values are for another. Spins are opposed in all of the Cm–Cm pairs at 4.87 Å and in none at 5.65 Å. The spins form alternating (001) layers, 4.0 to 5.6 Å apart.", "This is the lowest state found from ten collinear starts. The list's distances and energies, per Cm, are from rougher runs with fewer k-points, on the structure relaxed from parallel spins. With the full k-points, and relaxed only where that promised a gain, this state lies 0.5 meV per Cm below parallel spins. Relaxing this order promised next to no gain, so its structure is the one to which the parallel start relaxed. The gap depends on the order: in r²SCAN and on the same k-points, another state, with a net moment of 7.0 μB per formula unit, has a gap that is 0.08 eV narrower. The list leaves out further states, from −0.3 up."]}}